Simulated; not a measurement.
{"formula": "Ba3Rh2Au2", "space_group": "C2/m", "property": "Bader charges", "method": {"name": "r²SCAN, with Bader's analysis of the density", "program": "our DFT code", "known_error": "In our tests on over 100 crystals, our DFT code's and VASP's mean charges of an element differed by 0.01 e in the median, and by about 0.3 e at most, in perchlorates, where our DFT code's match a calculation with all the electrons."}, "notes": ["Sites are numbered by element in the order of the structure's list, and are given only where an element's atoms differ by 0.05 e or more.", "A Bader charge is not an oxidation state: in a salt it's usually smaller, and in an alloy it also counts how the atoms share the space.", "Our own script averages the atoms' charges, and gives any maximum of the density on a bond between two like atoms of a non-metal or metalloid to those atoms.", "Electrons between the atoms, as in an electride, count as an atom's unless the density has a maximum there.", "The values leave out spin–orbit coupling."], "caution": "The crystal's structure or ground state is in some doubt; see the notes after the results.", "structure": {"cell": {"a": 11.98, "b": 4.454, "c": 8.702, "beta": 115.21}, "sites": [["Ba", "2a", 0, 0, 0], ["Ba", "4i", 0.1835, 0, 0.6525], ["Rh", "4i", 0.2913, 0, 0.0508], ["Au", "4i", 0.4766, 0, 0.6774]], "relaxed_in": "r²SCAN", "starting_structure": "a guess, made by putting other elements into another crystal's structure, and relaxing or resizing it with learned potentials"}, "values": {"mean_charges_e": {"Ba": 1.24, "Rh": -0.78, "Au": -1.08}, "charges_of_unlike_sites_e": {"Ba1": 1.28, "Ba2": 1.23}, "mean_basin_volumes_Å3": {"Ba": 28.5, "Rh": 25.7, "Au": 36.6}}, "ground_state": {"method": "r²SCAN", "program": "our DFT code", "energy_above_hull_meV_per_atom": 13, "magnetic_order": "antiferromagnetic", "kind_of_order_is_decided_in_this_method": false}, "notes_on_the_results": {"notes": ["The remaining notes are on the crystal's structure and ground state.", "The magnetic order is undecided, since the lowest states are too close to rank with confidence. DFT often gives a metal weak moments that the real one lacks, so this one's may not be real."]}, "run_times": {"this_property": ["Our DFT code, r²SCAN single point with Bader charges (14 atoms, 240 k-points, spin-polarised): 59 s on 16 vCPUs (AMD EPYC)."]}}